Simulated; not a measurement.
{"property": "how strain changes a point defect's energies", "host": "monoclinic HfO2", "formula": "HfO2", "defect": "Sc on a site of Hf paired with Si on a site of Hf", "symbol": "Sc_Hf–Si_Hf", "method": "Plane-wave PAW DFT, in a supercell of 144 sites with one k-point away from Γ, Gaussian smearing of 0.01 eV and no symmetry, at 0 K and without vibrations, dispersion or spin–orbit coupling. Each charge starts from its own lowest site, structure and spin, which a search of many sites, rebonded shapes and random moves had found in r²SCAN and HSE06, without strain and with an older build. HSE06 relaxed the atoms to 0.005 eV/Å without strain, and to 0.01 at each strain of the series. DD-r²SCAN and r²SCAN each moved the atoms again, without strain. Each method has its own lattice and elastic constants, and its cutoff's middle is 510 eV in HSE06, 570 eV in DD-r²SCAN and 570 eV in r²SCAN. DD-r²SCAN is a dielectric-dependent global hybrid on r²SCAN, whose 22.0% of exact exchange is the inverse of r²SCAN's optical permittivity. Each relaxed cell was searched for lower electronic states, with an open shell's net spin held. A strained one starts from the unstrained structure and magnetic order, so another form may come lower under strain. Dipoles come from the stress less the perfect supercell's, averaged over the defect's own symmetry. Charged formation energies have Kumagai and Oba's correction, with r²SCAN's static permittivity and its slope in the strain. Their dipoles take the band edge's own slope, in place of the program's estimated offset.", "known_error": "Against measurements, and as a share of their mean size, HSE06 missed the volumes of 12 dopants in Si, Ge, GaAs and diamond by 20% on average, the pressure shifts of 16 levels in Si, Ge, GaAs and InP by 19%, and the traceless dipoles of 6 defects in Si and diamond by 26%, with every clear sign right. Most of those levels' shifts are largely the band's own. No other host was checked, and so no oxide or nitride.", "definitions": "Strain and stress are positive in tension. The conventional cell's a lies along x and its b in the plane of x and y, and tensors are listed as xx, yy, zz, yz, xz and xy. The elastic dipole is minus the formation energy's slope in the strain, with the atoms' chemical potentials fixed. The relaxation volume is that energy's slope in the pressure, where 1 Å³ is 6.24 meV/GPa. It's the crystal's change of volume at a fixed number of sites. An atom's listed neighbours are only its nearest, and may leave out bonds that are over about a tenth longer. A charged defect's values depend on where its electrons go, and have the Fermi level tied to the valence band's top unless they name the conduction band. Where a strain splits either edge, dipoles and slopes take its mean, while the series takes the highest valence state and the lowest conduction one. Under biaxial strain the crystal is a film on the named plane with a free face, and under uniaxial stress a bar along the named direction with free sides, both by linear elasticity. The values hold only for the printed form and its copies under the host's symmetry. Any form on an unlike site or along an unlike bond wasn't strained, though it can lie close in energy and have slopes of the other sign.", "notes": ["By the search it can also take the charge -3, 0, +1 and +2, at which it wasn't strained.", "All the methods share a supercell and k-point that needn't have the host's symmetry. Where an unpaired electron has nearly equal orbitals to choose from, that can pick one or turn the dipole."], "host_crystal": {"space_group": "P2_1/c", "a_b_c_Å": {"HSE06": [5.127, 5.174, 5.302], "DD-r²SCAN": [5.102, 5.164, 5.274], "r²SCAN": [5.113, 5.182, 5.295]}, "β_in_HSE06_degrees": 99.6, "volume_per_atom_Å3": {"HSE06": 11.56, "DD-r²SCAN": 11.42, "r²SCAN": 11.53}, "bulk_modulus_GPa": {"HSE06": 209, "DD-r²SCAN": 202, "r²SCAN": 195}, "elastic_constants_in_HSE06_GPa": {"C11": 358, "C12": 180, "C13": 107, "C15": 45, "C22": 421, "C23": 174, "C25": -9, "C33": 305, "C35": 2, "C44": 97, "C46": -11, "C55": 101, "C66": 141}, "band_gap_eV": {"HSE06": 5.72, "DD-r²SCAN": 6.59, "r²SCAN": 4.59}, "gap_under_pressure_meV_per_GPa": {"HSE06": 0.4, "DD-r²SCAN": 7.8, "r²SCAN": 5.4}, "dipole_to_add_per_unit_charge_for_the_conduction_band_in_HSE06_eV": [0.9, 1.7, -2.1, 0.0, -2.7, 0.0]}, "states": [{"charge": -1, "net_spin_μB": 0, "structure_in_HSE06": {"point_group_within_0.1_Å": "1", "in_words": "One Si has 4 O at 1.63 to 1.70 Å, and lies 0.55 Å from a site of Hf, which in the perfect crystal has 7 neighbours at a mean 2.15 Å. One Sc has 7 O at 2.03 to 2.28 Å, and lies on a site of Hf, which in the perfect crystal has 7 neighbours at a mean 2.15 Å. The host's other largest moves are O by 0.62 Å, O by 0.42 Å and O by 0.36 Å.", "nearest_atoms_Å": ["Si -0.96 0.18 -1.12", "Sc 0.95 -0.18 1.11", "O 0.29 -0.82 -0.84", "O -0.37 1.54 -1.87", "O -1.99 -0.75 -2.10", "O -0.94 0.80 0.46", "O -0.24 -1.64 1.86", "O 1.62 1.32 2.50", "O 2.55 -1.30 0.12", "O 2.05 1.40 -0.11", "O 2.12 -1.23 2.77", "O -2.80 1.55 -2.92"]}, "Bader_charges_and_volumes_in_HSE06": "Si +3.27 e and 3.2 Å³; Sc +2.18 e and 8.4 Å³; the perfect host's Hf +2.77 e and 9.8 Å³; the perfect host's O -1.39 e and 12.5 Å³", "elastic_dipole_eV": {"HSE06": [3.2, -9.3, -0.5, -5.3, -3.9, -10.1], "DD-r²SCAN": [3.9, -10.1, 1.4, -5.8, -4.4, -10.3], "r²SCAN": [3.9, -9.3, 1.2, -5.4, -4.0, -9.9]}, "relaxation_volume_Å3": {"HSE06": 0.5, "DD-r²SCAN": 2.4, "r²SCAN": 2.1}, "relaxation_volume_with_the_Fermi_level_at_the_conduction_band_Å3": {"HSE06": 0.4, "DD-r²SCAN": 1.1, "r²SCAN": 1.2}, "slopes_of_the_formation_energy": {"meV_per_%_of_biaxial_strain": {"(0 0 1)": {"HSE06": 43, "DD-r²SCAN": 62, "r²SCAN": 53}}, "meV_per_%_of_strain_under_uniaxial_stress": {"[1 0 0]": {"HSE06": -87, "DD-r²SCAN": -102, "r²SCAN": -95}}}}, {"charge": -2, "net_spin_μB": 1, "structure_in_HSE06": {"point_group_within_0.04_Å": "1", "in_words": "One Sc has 7 O at 2.04 to 2.31 Å and 1 Si at 2.87 Å, and lies on a site of Hf, which in the perfect crystal has 7 neighbours at a mean 2.15 Å. One Si has 3 O at 1.65 to 1.67 Å, and lies 0.66 Å from a site of Hf, which in the perfect crystal has 7 neighbours at a mean 2.15 Å. The largest moments, in μB, are 0.56 on Si.", "nearest_atoms_Å": ["Sc -0.96 0.31 -1.02", "Si 0.96 -0.31 1.02", "O -0.23 0.84 0.97", "O 0.35 -1.57 1.92", "O 0.78 -0.86 -0.55", "O 0.28 1.78 -1.69", "O -1.58 -1.18 -2.40", "O -2.49 1.43 0.02", "O -2.07 1.36 -2.63", "O -2.04 -1.29 0.24"]}, "Bader_charges_and_volumes_in_HSE06": "Sc +2.16 e and 8.2 Å³; Si +2.51 e and 7.7 Å³", "elastic_dipole_eV": {"HSE06": [12.0, -0.7, 2.9, -0.5, -0.2, -0.7], "DD-r²SCAN": [13.8, -1.0, 6.4, -0.5, -0.7, -0.8], "r²SCAN": [12.7, -1.1, 5.3, -0.5, -0.4, -0.8]}, "relaxation_volume_Å3": {"HSE06": 4.7, "DD-r²SCAN": 7.4, "r²SCAN": 6.6}, "relaxation_volume_with_the_Fermi_level_at_the_conduction_band_Å3": {"HSE06": 4.6, "DD-r²SCAN": 4.9, "r²SCAN": 4.9}, "slopes_of_the_formation_energy": {"meV_per_%_of_biaxial_strain": {"(0 0 1)": {"HSE06": -87, "DD-r²SCAN": -69, "r²SCAN": -67}}, "meV_per_%_of_strain_under_uniaxial_stress": {"[1 0 0]": {"HSE06": -120, "DD-r²SCAN": -141, "r²SCAN": -129}}}}], "levels": [{"transition": "(-1/-2)", "above_the_valence_band_eV": {"HSE06": 4.84, "DD-r²SCAN": 5.31, "r²SCAN": 4.01}, "growth_of_its_distance_from_the_valence_band_meV_per_GPa": {"HSE06": 26, "DD-r²SCAN": 31, "r²SCAN": 28}, "growth_of_its_distance_from_the_conduction_band_meV_per_GPa": {"HSE06": -26, "DD-r²SCAN": -23, "r²SCAN": -23}}], "agreement_of_the_methods": "Each of the defect's volumes and slopes has 3 methods. Of the 10 that aren't close to zero, they agree on every sign, and their range is a median 19% of the largest size. They agree on the order of the charges' volumes.", "series_in_HSE06": {"hydrostatic_pressure": {"volume_change_%": [-1.5, 0.0, 1.5], "pressure_GPa": [3.05, 0.0, -3.16], "band_gap_eV": [5.732, 5.718, 5.723], "charge_-1": {"change_in_formation_energy_meV": [15, 0, -6], "mean_distance_from_Si_to_its_4_nearest_O_Å": [1.674, 1.673, 1.672], "mean_distance_from_Sc_to_its_5_nearest_O_Å": [2.141, 2.151, 2.16]}, "charge_-2": {"change_in_formation_energy_meV": [110, 0, -80], "mean_distance_from_Sc_to_its_6_nearest_O_Å": [2.139, 2.147, 2.155], "mean_distance_from_Si_to_its_3_nearest_O_Å": [1.666, 1.665, 1.664]}, "(-1/-2)_above_the_valence_band_eV": [4.933, 4.838, 4.764]}, "biaxial_strain_on_(0 0 1)": {"strain_%": [-2.0, -1.0, 0.0, 1.0, 2.0], "stress_GPa": [-8.91, -4.41, 0.0, 4.24, 8.28], "volume_change_per_unit_strain": 1.08, "band_gap_eV": [5.882, 5.782, 5.718, 5.67, 5.63], "rise_of_the_valence_top_beyond_its_mean_slope_meV": [-37, -8, 0, -7, -28], "charge_-1": {"change_in_formation_energy_meV": [-158, -64, 0, 25, 2], "mean_distance_from_Si_to_its_4_nearest_O_Å": [1.675, 1.673, 1.673, 1.673, 1.671], "mean_distance_from_Sc_to_its_5_nearest_O_Å": [2.122, 2.137, 2.151, 2.164, 2.176]}, "charge_-2": {"change_in_formation_energy_meV": [161, 81, 0, -93, -200], "mean_distance_from_Sc_to_its_6_nearest_O_Å": [2.138, 2.142, 2.147, 2.151, 2.156], "mean_distance_from_Si_to_its_3_nearest_O_Å": [1.667, 1.666, 1.665, 1.664, 1.664]}, "(-1/-2)_above_the_valence_band_eV": [5.157, 4.983, 4.838, 4.721, 4.637]}, "uniaxial_stress_along_[1 0 0]": {"strain_%": [-1.0, 0.0, 1.0], "stress_GPa": [-2.48, 0.0, 2.59], "volume_change_per_unit_strain": 0.49, "band_gap_eV": [5.737, 5.718, 5.7], "charge_-1": {"change_in_formation_energy_meV": [83, 0, -90], "mean_distance_from_Si_to_its_4_nearest_O_Å": [1.675, 1.673, 1.671], "mean_distance_from_Sc_to_its_5_nearest_O_Å": [2.145, 2.151, 2.157]}, "charge_-2": {"change_in_formation_energy_meV": [120, 0, -121], "mean_distance_from_Sc_to_its_6_nearest_O_Å": [2.145, 2.147, 2.149], "mean_distance_from_Si_to_its_3_nearest_O_Å": [1.667, 1.665, 1.663]}, "(-1/-2)_above_the_valence_band_eV": [4.875, 4.838, 4.808]}}, "run_times": ["HSE06 relaxation and search for lower states of the perfect supercell, in the DFT code (144 atoms): 42 s on one H200.", "HSE06 relaxation and search for lower states, in the DFT code, 2 runs (144 atoms): 43 s each on one H100.", "HSE06 relaxations and searches for lower states under strain of the perfect supercell, in the DFT code, 2 runs (144 atoms): 76 to 92 s each on one H200.", "HSE06 relaxations and searches for lower states under strain of the perfect supercell, in the DFT code (144 atoms): 138 s on one H100.", "HSE06 relaxations and searches for lower states under strain, in the DFT code, 2 runs (144 atoms): 231 to 365 s each on one H100.", "DD-r²SCAN relaxation and search for lower states of the perfect supercell, in the DFT code (144 atoms): 56 s on one H200.", "DD-r²SCAN relaxation and search for lower states, in the DFT code, 2 runs (144 atoms): 52 to 57 s each on one H100.", "r²SCAN relaxation and search for lower states of the perfect supercell, in the DFT code (144 atoms): 178 s on 16 vCPUs (AMD EPYC).", "r²SCAN relaxation and search for lower states, in the DFT code, 2 runs (144 atoms): 227 to 303 s each on 16 vCPUs (AMD EPYC 9755, Intel Xeon 6975P-C)."]}